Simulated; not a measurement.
{"formula": "La9AlGe3S21", "space_group": "R3", "property": "elastic stiffness", "method": {"name": "r²SCAN, from the stresses under strains of about 1% with the atoms relaxed, at 0 K", "program": "dft", "known_error": "In our tests of r²SCAN on semiconductors and insulators without moments, the bulk modulus was typically 6% from the measured one (167 crystals), and the shear modulus 4%, mostly too high (57)."}, "notes": ["The constants are the independent ones, in Voigt's notation, with x along a and y in the plane of a and b.", "The first three moduli are a polycrystal's, as Hill's means of Reuss's and Voigt's bounds, and they give the sound speeds and the Debye temperature. The hydrostatic bulk modulus is a single crystal's, in the limit of zero pressure. The minimum conductivity is Cahill's estimate of what vibrations alone would carry in the same solid fully disordered, at high temperature, and isn't the crystal's.", "An elastically stable crystal can still have unstable vibrations.", "The remaining notes are on the crystal's structure and ground state.", "The gap in r²SCAN is typically 20 to 30% too narrow, by our tests."], "structure": {"cell": {"a": 17.906, "c": 17.609}, "sites": [["La", "9b", 0.0298, 0.8331, 0], ["La", "9b", 0.0339, 0.8474, 0.6644], ["La", "9b", 0.037, 0.8365, 0.3262], ["La", "9b", 0.1674, 0.4682, 0.4936], ["La", "9b", 0.1697, 0.4671, 0.165], ["La", "9b", 0.1799, 0.4802, 0.8321], ["Al", "3a", 0, 0, 0.4073], ["Al", "3a", 0, 0, 0.9073], ["Ge", "9b", 0.0003, 0.3302, 0.0242], ["Ge", "9b", 0.0043, 0.6695, 0.5243], ["S", "9b", 0.006, 0.3368, 0.9005], ["S", "9b", 0.0078, 0.6683, 0.4005], ["S", "9b", 0.0141, 0.4555, 0.4067], ["S", "9b", 0.0214, 0.8945, 0.8296], ["S", "9b", 0.022, 0.8966, 0.4819], ["S", "9b", 0.0243, 0.4553, 0.0733], ["S", "9b", 0.0257, 0.8791, 0.1589], ["S", "9b", 0.0258, 0.4602, 0.7409], ["S", "9b", 0.1211, 0.7698, 0.9081], ["S", "9b", 0.124, 0.0186, 0.9825], ["S", "9b", 0.1239, 0.7624, 0.2389], ["S", "9b", 0.1256, 0.7748, 0.574], ["S", "9b", 0.128, 0.0248, 0.3294], ["S", "9b", 0.1475, 0.0259, 0.658]], "relaxed_in": "r²SCAN", "starting_structure": "a guess, made by putting other elements into another crystal's structure, and relaxing or resizing it with learned potentials"}, "values": {"bulk_modulus_GPa": 63.2, "shear_modulus_GPa": 30.7, "young_modulus_GPa": 79.4, "poisson_ratio": 0.29, "elastically_stable": true, "elastic_constants_GPa": {"C11": 102, "C12": 41.4, "C13": 48.2, "C33": 89.2, "C44": 37.3, "C14": 0.1, "C15": 0.0}, "density_g_per_cm3": 4.42, "hydrostatic_bulk_modulus_GPa": 63.1, "bulk_modulus_bounds_GPa": [63.1, 63.2], "shear_modulus_bounds_GPa": [30.1, 31.4], "universal_anisotropy_index": 0.21, "bulk_over_shear_modulus": 2.05, "young_moduli_along_x_y_z_GPa": [73.0, 73.0, 56.8], "linear_compressibilities_along_x_y_z_per_TPa": [5.03, 5.03, 5.78], "longitudinal_sound_speed_km_per_s": 4.86, "transverse_sound_speed_km_per_s": 2.64, "mean_sound_speed_km_per_s": 2.94, "debye_temperature_K": 304, "minimum_lattice_thermal_conductivity_W_per_m_K": 0.68}, "ground_state": {"method": "r²SCAN", "program": "dft", "energy_above_hull_meV_per_atom": 0, "magnetic_order": "none"}, "run_times": {"this_property": ["r²SCAN relaxation in a fixed cell for the elastic constants, 5 runs (68 atoms, 3×3×3 k-mesh): from 3.2 min (4 steps) to 11 min (6 steps) on 16 vCPUs (Intel Xeon), summing to 36 min."]}}